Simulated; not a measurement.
{"material": "Pm-3m YZn(100) on F-43m CdTe(110)", "family": "metals on semiconductors and insulators", "design": {"substrate": "CdTe", "film": "YZn", "fit": 1}, "method": "One abrupt interface between two stoichiometric slabs in vacuum, at 0 K, with the film strained to the substrate. Indices are on the axes of each space group's standard setting. Each crystal was relaxed beforehand in r²SCAN+rVV10 in VASP. The learned potential PET-MAD ranked its faces and endings, and with D3 chose the arrangement, and but for magnetic metals and some other magnets set the film's thinning and inner displacements and each slab's far face, which DFT holds as they are. r²SCAN+rVV10 in our DFT code (PAW, 480 eV, dipole correction) relaxed up to 6 Å on each side of the interface, and the same atoms of each slab alone, for up to three pairs of endings. The values are those of the pair with the highest work of separation less the cost of its two cuts, which is the potential's less what the bare slabs gain in DFT. Band edges are those of the unstrained bulk crystals in HSE06, plus any spin–orbit shift from r²SCAN in VASP, lined up by the atoms' potentials in each slab's middle, and followed to the interface along any field there.", "check_against_measurements": {"summary": "The barriers were compared with published measurements on 249 pairs, whatever face was measured and with a pair's two barriers related by its measured gap, and were 0.45 eV off for electrons and 0.53 for holes (root mean square), with the largest misses on wide gaps. Their differences between two substrates under one metal beat predicting none, though for electrons only narrowly without the gaps of over 5 eV, but those between two metals on one substrate didn't: they were 0.44 eV off against 0.38, though 70% of those measured at 0.2 eV or more had the right sign. The works were compared with those of 62 pairs, mostly from liquid drops on ceramics or glass and then raised by 28% (the median by which the solid metals' calculated surface energies exceed their liquids' measured surface tensions), and were 0.76 J/m² too high on average, most of all on nitrides, SiC and diamond, and their differences were worse than predicting none (1.04 against 0.54 J/m²). The dipole is unchecked. Where two metals' barriers were calculated to differ by 0.65 eV or more, the measured difference was typically a third of that, so a ranking of metals is the calculation's, and may not hold in real contacts. The 25 electron barriers that were calculated at 0.6 eV or less, with 1.5 eV or more for holes, were 0.5 eV too low on average. About a fifth of the library was added after this comparison: most of its magnets, ordered alloys and semimetals, every crystal of over 24 atoms, and those with Pr, Nd or a noble gas. Eleven electron barriers with those metals, seven of them Cr's, were then 0.77 eV off, or 0.43 without Cr on BN, which was 2.2 eV too low. Three more were stopped unfinished.", "properties": {"electron barrier": {"bar": "missed, with an error in a change of substrate of 0.63 eV, against a bar of 0.40 and 1.31 for predicting no change", "least_change_taken_as_resolved": "0.65 eV"}, "hole barrier": {"bar": "missed, with an error in a change of substrate of 0.80 eV, against a bar of 0.40 and 1.71 for predicting no change", "least_change_taken_as_resolved": "0.8 eV"}}, "failed": {"a barrier's change between two metals on one substrate": "an error of 0.44 eV, against a bar of 0.40 and 0.38 for predicting no change", "work of separation": "an error in a change of 1.04 J/m², against a bar of 0.45 and 0.54 for predicting no change"}}, "known_limit": "Against measurements of liquid metals on crystals with a gap, this method's works of separation did worse than predicting no change. They are those of ideal, clean faces, and can be many times the measured ones, above all on diamond, SiC and nitrides. Our DFT code often warns that a k-mesh, which is shifted off Γ, lacks the crystal's symmetry. For 107 bulk crystals with that warning, the HSE06 gaps were within 0.1 eV of VASP's. Its effect on the slabs is untested.", "warnings": ["Nothing tests how far the two crystals would react in time, or whether this interface could be grown. Other faces, endings or oxygen contents can give very different values."], "caution": "Some of these results are doubtful; see the notes after them.", "substrate": {"formula": "CdTe", "space_group": "F-43m", "lattice_lengths_A": [6.527, 6.527, 6.527], "face": "(110)", "cells_in_the_ending": 1, "outer_planes_before_relaxing": "CdTe, CdTe at 2.3 Å", "on_the_relaxed_bare_face": "each element's outermost atom lies at a depth of 0.0 Å for Te and 0.8 Å for Cd", "hse06_gap_eV": 1.29, "r2scan_rvv10_gap_without_spin_orbit_coupling_eV": 1.17, "spin_orbit_coupling_included": true, "bare_ionisation_energy_eV": 5.45, "bare_electron_affinity_eV": 4.16}, "film": {"formula": "YZn", "space_group": "Pm-3m", "lattice_lengths_A": [3.553, 3.553, 3.553], "face": "(100)", "cells_in_the_ending": 1, "outer_planes_before_relaxing": "Y, Zn at 1.8 Å", "on_the_relaxed_bare_face": "each element's outermost atom lies at a depth of 0.0 Å for Y and 1.6 Å for Zn", "note": "The lattice lengths are the unstrained crystal's, and the bare levels the strained film's.", "bare_work_function_eV": 3.19}, "fit": "12 cells of YZn(100) on 5 of CdTe(110), with [01-3] along [1-11], in 150.6 Å² and 196 atoms; the film is strained by +2.7% and −3.2% in the plane and +0.3% along its normal", "values": {"electron_barrier_eV": 0.19, "hole_barrier_eV": 1.1, "work_of_separation_J_per_m2": 1.85, "shortest_distance_across_A": 2.98, "interface_dipole_eV": -1.15}, "standard_errors": {"electron_barrier_eV": 0.2, "hole_barrier_eV": 0.2, "interface_dipole_eV": 0.2}, "definitions": {"electron_barrier_eV": "The substrate's conduction edge less the Fermi level.", "hole_barrier_eV": "The Fermi level less the substrate's valence edge.", "work_of_separation_J_per_m2": "The energy to part the interface into two relaxed slabs, with the film still strained.", "shortest_distance_across_A": "The shortest distance between an atom of the substrate and one of the film.", "interface_dipole_eV": "How far joining raises the film's levels against the substrate's, from where a common vacuum level puts them.", "standard_errors": "Rough allowances for tied endings, a field in a slab, charge in r²SCAN's bands or a semimetal's gap on the k-mesh. They aren't statistical, and leave out the method's own error."}, "search": ["the learned potential PET-MAD, with D3's dispersion, relaxed 32 placings of 2 pairs of endings, and has a work of separation of 1.85 J/m² for this one", "CdTe ends, before relaxing and in one cell of its face, in CdTe, CdTe at 2.3 Å", "YZn ends, before relaxing and in one cell of its face, in Y, Zn at 1.8 Å"], "other_endings": ["in the same DFT with YZn ending in Zn, Y at 1.8 Å, which ranks 0.55 J/m² behind: electron barrier −0.02 eV, hole barrier 1.31 eV, dipole +0.17 eV and work of separation 1.28 J/m², with a bare work function of 4.31 eV for YZn and Zn–Cd nearest across (its joined cell's furthest atom, of Cd, moved 1.88 Å; less sure, for charge in r²SCAN's own bands, a negative barrier, a rearranged joined cell and the start of a reaction or of mixing)"], "bonding": "shortest distance across 2.98 Å (Y–Te, the film's atom first); contacts within 1.17 times their covalent radii and 0.7 Å of both atoms' shortest: Y–Te 13.9 per nm² at 2.98–3.52 Å, Y–Cd 13.3 per nm² at 2.99–3.53 Å", "structure": {"cell_A": [[-9.23, 6.527, 0.0], [-4.615, -13.054, 0.0], [0.0, 0.0, 50.4]], "symbols": "Cd Te Cd Te Cd Te Cd Te Cd Te Cd Te Cd Te Cd Te Cd Te Cd Te Cd Te Cd Te Cd Te Cd Te Cd Te Cd Te Cd Te Cd Te Cd Te Cd Te Cd Te Cd Te Cd Te Cd Te Cd Te Cd Te Cd Te Cd Te Cd Te Cd Te Cd Te Cd Te Cd Te Cd Te Cd Te Cd Te Cd Te Cd Te Cd Te Cd Te Cd Te Cd Te Cd Te Cd Te Cd Te Cd Te Cd Te Cd Te Cd Te Cd Te Zn Y Zn Y Zn Y Zn Y Zn Y Zn Y Zn Y Zn Y Zn Y Zn Y Zn Y Zn Y Zn Y Zn Y Zn Y Zn Y Zn Y Zn Y Zn Y Zn Y Zn Y Zn Y Zn Y Zn Y Zn Y Zn Y Zn Y Zn Y Zn Y Zn Y Zn Y Zn Y Zn Y Zn Y Zn Y Zn Y Zn Y Zn Y Zn Y Zn Y Zn Y Zn Y Zn Y Zn Y Zn Y Zn Y Zn Y Zn Y", "substrate_atoms": 100, "positions_from_the_learned_potential_A": [[-6.93, -2.79, 8.37], [-9.23, -1.49, 7.56], [-9.23, -6.6, 9.98], [-6.93, -4.95, 10.11], [-6.92, -3.26, 12.37], [-9.23, -1.63, 12.37], [-9.23, -0.0, 14.68], [-6.92, -4.9, 14.68], [-6.92, -3.26, 16.99], [-9.23, -1.63, 16.99], [-9.23, -6.53, 19.29], [-6.92, -4.9, 19.29], [-6.92, -3.26, 21.6], [-9.23, -1.63, 21.6], [-9.23, -6.53, 23.91], [-6.92, -4.9, 23.91], [-6.82, -3.86, 26.59], [-9.69, -1.28, 26.42], [-9.32, -5.44, 28.4], [-6.07, -6.44, 29.02], [-6.93, 3.73, 8.37], [-9.23, 5.04, 7.56], [-9.23, -0.07, 9.98], [-6.93, 1.58, 10.11], [-6.92, 3.26, 12.37], [-9.23, 4.9, 12.37], [-9.23, 6.53, 14.68], [-6.92, 1.63, 14.68], [-6.92, 3.26, 16.99], [-9.23, 4.9, 16.99], [-9.23, -0.0, 19.29], [-6.92, 1.63, 19.29], [-6.92, 3.26, 21.6], [-9.23, 4.9, 21.6], [-9.23, -0.0, 23.91], [-6.92, 1.63, 23.91], [-6.75, 3.17, 26.26], [-9.11, 4.73, 26.03], [-8.31, -2.56, 28.5], [-6.99, 1.26, 28.51], [-2.31, -2.79, 8.37], [-4.62, -1.49, 7.56], [-4.62, -6.6, 9.98], [-2.31, -4.95, 10.11], [-2.31, -3.26, 12.37], [-4.62, -1.63, 12.37], [-4.62, -0.0, 14.68], [-2.31, -4.9, 14.68], [-2.31, -3.26, 16.99], [-4.62, -1.63, 16.99], [-4.62, -6.53, 19.29], [-2.31, -4.9, 19.29], [-2.31, -3.26, 21.6], [-4.62, -1.63, 21.6], [-4.62, -6.53, 23.91], [-2.31, -4.9, 23.91], [-2.37, -3.13, 26.03], [-4.7, -1.59, 26.34], [-11.85, -1.01, 28.4], [-1.77, -4.36, 28.64], [-6.93, -9.32, 8.37], [-9.23, -8.01, 7.56], [-4.62, -0.07, 9.98], [-2.31, 1.58, 10.11], [-6.92, -9.79, 12.37], [-9.23, -8.16, 12.37], [-9.23, -6.53, 14.68], [-2.31, 1.63, 14.68], [-6.92, -9.79, 16.99], [-9.23, -8.16, 16.99], [-4.62, -0.0, 19.29], [-2.31, 1.63, 19.29], [-6.92, -9.79, 21.6], [-9.23, -8.16, 21.6], [-4.62, -0.0, 23.91], [-2.31, 1.63, 23.91], [-7.08, -9.47, 25.96], [-9.39, -7.81, 26.44], [-3.3, -0.29, 28.5], [-7.38, -10.21, 28.75], [-11.54, -2.79, 8.37], [-4.62, -8.01, 7.56], [-9.23, 6.46, 9.98], [-11.54, -4.95, 10.11], [-11.54, -3.26, 12.37], [-4.62, -8.16, 12.37], [-4.62, -6.53, 14.68], [-11.54, -4.9, 14.68], [-11.54, -3.26, 16.99], [-4.62, -8.16, 16.99], [0.0, 0.0, 19.29], [-11.54, -4.9, 19.29], [-11.54, -3.26, 21.6], [-4.62, -8.16, 21.6], [0.0, 0.0, 23.91], [-11.54, -4.9, 23.91], [-11.68, -3.28, 26.07], [-4.65, -8.07, 26.19], [-0.39, -1.02, 28.63], [-12.73, -4.66, 28.53], [-9.48, 5.32, 42.84], [-11.79, -6.64, 41.22], [-9.48, 5.33, 39.43], [-11.79, -6.64, 37.66], [-9.48, 5.33, 35.88], [-11.79, -6.64, 34.14], [-9.42, 5.31, 32.42], [-11.76, -6.66, 30.63], [-3.71, -0.12, 42.84], [-1.41, 0.97, 41.22], [-3.71, -0.11, 39.43], [-1.41, 0.98, 37.66], [-3.71, -0.11, 35.88], [-1.43, 0.97, 34.14], [-3.77, -0.13, 32.37], [-1.4, 0.93, 30.71], [-7.18, 0.97, 42.84], [-4.87, 2.06, 41.22], [-7.17, 0.98, 39.43], [-4.87, 2.07, 37.66], [-7.18, 0.98, 35.88], [-4.87, 2.07, 34.13], [-7.28, 0.86, 32.35], [-4.97, 2.01, 30.69], [-10.64, 2.06, 42.84], [-8.33, 3.15, 41.22], [-10.63, 2.07, 39.43], [-8.33, 3.15, 37.66], [-10.64, 2.07, 35.88], [-8.3, 3.13, 34.1], [-10.59, 2.01, 32.41], [-8.39, 3.14, 30.53], [-4.87, -3.38, 42.84], [-2.56, -2.29, 41.22], [-4.86, -3.37, 39.43], [-2.56, -2.29, 37.66], [-4.87, -3.37, 35.88], [-2.55, -2.31, 34.14], [-4.91, -3.31, 32.24], [-2.53, -2.27, 30.74], [-8.33, -2.29, 42.84], [-6.02, -1.2, 41.22], [-8.33, -2.28, 39.43], [-6.02, -1.2, 37.66], [-8.33, -2.29, 35.88], [-6.03, -1.21, 34.07], [-8.32, -2.09, 32.29], [-5.96, -1.17, 30.35], [-11.79, -1.2, 42.84], [-9.49, -0.12, 41.22], [-11.79, -1.2, 39.43], [-9.48, -0.11, 37.66], [-11.79, -1.2, 35.88], [-9.54, -0.13, 34.1], [-11.78, -1.19, 32.32], [-9.43, -0.09, 30.27], [-6.02, -6.64, 42.84], [-3.72, -5.55, 41.22], [-6.02, -6.64, 39.43], [-3.71, -5.55, 37.66], [-6.02, -6.64, 35.88], [-3.76, -5.52, 34.12], [-6.09, -6.73, 32.35], [-3.73, -5.52, 30.69], [-9.48, -5.55, 42.84], [-7.18, -4.47, 41.22], [-9.48, -5.55, 39.43], [-7.18, -4.46, 37.66], [-9.48, -5.55, 35.88], [-7.18, -4.46, 34.1], [-9.48, -5.61, 32.31], [-7.3, -4.31, 30.66], [-12.94, -4.47, 42.84], [-10.64, -3.38, 41.22], [-12.94, -4.46, 39.43], [-10.64, -3.37, 37.66], [-12.94, -4.46, 35.88], [-10.58, -3.4, 34.08], [-12.94, -4.46, 32.42], [-10.68, -3.38, 30.58], [-7.18, -9.91, 42.84], [-4.87, -8.82, 41.22], [-7.17, -9.9, 39.43], [-4.87, -8.81, 37.66], [-7.18, -9.9, 35.88], [-4.82, -8.8, 34.06], [-7.12, -9.82, 32.42], [-4.85, -8.95, 30.35], [-6.02, 4.24, 42.84], [-8.33, -7.73, 41.22], [-6.02, 4.24, 39.43], [-8.33, -7.73, 37.66], [-6.02, 4.24, 35.88], [-8.36, -7.72, 34.11], [-6.05, 4.24, 32.26], [-8.39, -7.82, 30.5]], "relaxed_positions_A": [[-6.93, -2.79, 8.37], [-9.23, -1.49, 7.56], [-9.23, -6.6, 9.98], [-6.93, -4.95, 10.11], [-6.92, -3.26, 12.37], [-9.23, -1.63, 12.37], [-9.23, 0.0, 14.68], [-6.92, -4.9, 14.68], [-6.92, -3.26, 16.99], [-9.23, -1.63, 16.99], [-9.23, -6.53, 19.29], [-6.92, -4.9, 19.29], [-6.92, -3.26, 21.6], [-9.23, -1.63, 21.6], [-9.23, -6.53, 23.91], [-6.92, -4.9, 23.91], [-6.7, -3.76, 26.63], [-9.68, -0.86, 26.55], [-9.64, -5.48, 28.26], [-6.12, -6.46, 28.73], [-6.93, 3.73, 8.37], [-9.23, 5.04, 7.56], [-9.23, -0.07, 9.98], [-6.93, 1.58, 10.11], [-6.92, 3.26, 12.37], [-9.23, 4.9, 12.37], [-9.23, 6.53, 14.68], [-6.92, 1.63, 14.68], [-6.92, 3.26, 16.99], [-9.23, 4.9, 16.99], [-9.23, 0.0, 19.29], [-6.92, 1.63, 19.29], [-6.92, 3.26, 21.6], [-9.23, 4.9, 21.6], [-9.23, 0.0, 23.91], [-6.92, 1.63, 23.91], [-6.7, 3.13, 26.28], [-9.03, 4.73, 26.03], [-8.55, -2.73, 28.33], [-7.01, 1.2, 28.48], [-2.31, -2.79, 8.37], [-4.62, -1.49, 7.56], [-4.62, -6.6, 9.98], [-2.31, -4.95, 10.11], [-2.31, -3.26, 12.37], [-4.62, -1.63, 12.37], [-4.62, 0.0, 14.68], [-2.31, -4.9, 14.68], [-2.31, -3.26, 16.99], [-4.62, -1.63, 16.99], [-4.62, -6.53, 19.29], [-2.31, -4.9, 19.29], [-2.31, -3.26, 21.6], [-4.62, -1.63, 21.6], [-4.62, -6.53, 23.91], [-2.31, -4.9, 23.91], [-2.29, -3.09, 26.01], [-4.64, -1.6, 26.27], [-12.09, -1.13, 28.22], [-1.78, -4.32, 28.66], [-6.93, -9.32, 8.37], [-9.23, -8.01, 7.56], [-4.62, -0.07, 9.98], [-2.31, 1.58, 10.11], [-6.92, -9.79, 12.37], [-9.23, -8.16, 12.37], [-9.23, -6.53, 14.68], [-2.31, 1.63, 14.68], [-6.92, -9.79, 16.99], [-9.23, -8.16, 16.99], [-4.62, 0.0, 19.29], [-2.31, 1.63, 19.29], [-6.92, -9.79, 21.6], [-9.23, -8.16, 21.6], [-4.62, 0.0, 23.91], [-2.31, 1.63, 23.91], [-6.94, -9.41, 25.96], [-9.33, -7.88, 26.4], [-3.39, -0.22, 28.45], [-7.47, -10.21, 28.75], [-11.54, -2.79, 8.37], [-4.62, -8.01, 7.56], [-9.23, 6.46, 9.98], [-11.54, -4.95, 10.11], [-11.54, -3.26, 12.37], [-4.62, -8.16, 12.37], [-4.62, -6.53, 14.68], [-11.54, -4.9, 14.68], [-11.54, -3.26, 16.99], [-4.62, -8.16, 16.99], [0.0, 0.0, 19.29], [-11.54, -4.9, 19.29], [-11.54, -3.26, 21.6], [-4.62, -8.16, 21.6], [0.0, 0.0, 23.91], [-11.54, -4.9, 23.91], [-10.81, -3.57, 26.34], [-4.33, -8.48, 25.89], [-0.57, -1.07, 28.59], [-13.0, -4.73, 28.66], [-9.59, 5.28, 42.73], [-11.9, -6.68, 41.11], [-9.58, 5.29, 39.32], [-11.9, -6.68, 37.55], [-9.59, 5.29, 35.76], [-11.9, -6.67, 34.05], [-9.54, 5.27, 32.39], [-11.88, -6.75, 30.6], [-3.82, -0.15, 42.73], [-1.51, 0.93, 41.11], [-3.81, -0.15, 39.32], [-1.51, 0.94, 37.55], [-3.82, -0.15, 35.76], [-1.54, 0.94, 34.04], [-3.9, -0.21, 32.33], [-1.51, 0.88, 30.66], [-7.28, 0.93, 42.73], [-4.98, 2.02, 41.11], [-7.28, 0.94, 39.32], [-4.97, 2.03, 37.55], [-7.28, 0.94, 35.76], [-4.97, 2.03, 34.04], [-7.36, 0.83, 32.28], [-5.03, 1.99, 30.66], [-10.74, 2.02, 42.73], [-8.44, 3.11, 41.11], [-10.74, 2.03, 39.32], [-8.43, 3.11, 37.55], [-10.74, 2.03, 35.76], [-8.38, 3.09, 34.0], [-10.72, 1.98, 32.34], [-8.45, 3.09, 30.47], [-4.97, -3.42, 42.73], [-2.67, -2.33, 41.11], [-4.97, -3.41, 39.32], [-2.66, -2.33, 37.55], [-4.97, -3.41, 35.76], [-2.64, -2.36, 34.04], [-5.03, -3.33, 32.12], [-2.66, -2.25, 30.66], [-8.43, -2.33, 42.73], [-6.13, -1.24, 41.11], [-8.43, -2.32, 39.32], [-6.13, -1.24, 37.55], [-8.43, -2.33, 35.76], [-6.14, -1.25, 33.98], [-8.41, -2.18, 32.19], [-6.07, -1.28, 30.23], [-11.89, -1.24, 42.73], [-9.59, -0.15, 41.11], [-11.89, -1.24, 39.32], [-9.59, -0.15, 37.55], [-11.9, -1.24, 35.76], [-9.65, -0.16, 33.97], [-11.85, -1.21, 32.23], [-9.54, -0.18, 30.0], [-6.13, -6.68, 42.73], [-3.82, -5.59, 41.11], [-6.12, -6.68, 39.32], [-3.82, -5.59, 37.55], [-6.13, -6.68, 35.76], [-3.87, -5.56, 34.0], [-6.2, -6.72, 32.32], [-3.85, -5.57, 30.54], [-9.59, -5.59, 42.73], [-7.28, -4.51, 41.11], [-9.58, -5.59, 39.32], [-7.28, -4.5, 37.55], [-9.59, -5.59, 35.76], [-7.29, -4.48, 33.99], [-9.58, -5.64, 32.29], [-7.37, -4.43, 30.52], [-13.05, -4.51, 42.73], [-10.74, -3.42, 41.11], [-13.05, -4.5, 39.32], [-10.74, -3.41, 37.55], [-13.05, -4.5, 35.76], [-10.68, -3.42, 33.98], [-13.04, -4.5, 32.4], [-10.81, -3.44, 30.47], [-7.28, -9.95, 42.73], [-4.98, -8.86, 41.11], [-7.28, -9.94, 39.32], [-4.97, -8.85, 37.55], [-7.28, -9.94, 35.76], [-4.91, -8.83, 33.95], [-7.27, -9.86, 32.38], [-5.01, -8.9, 30.27], [-6.13, 4.2, 42.73], [-8.44, -7.77, 41.11], [-6.12, 4.2, 39.32], [-8.43, -7.76, 37.55], [-6.13, 4.2, 35.76], [-8.45, -7.76, 34.0], [-6.09, 4.23, 32.19], [-8.5, -7.75, 30.32]], "largest_force_eV_per_A": 0.035}, "notes_on_the_results": {"warnings": ["The Fermi level has reached r²SCAN's own conduction band, whose carriers hold it back, so the barriers are less sure. The edges are read just behind the relaxed atoms.", "The joined cell has rearranged, moving an atom of Cd in CdTe by 2.8 Å, and another search could end elsewhere.", "The crystals have begun to react or mix, and the values include that. These atoms have lost at least half of their shortest bonds to their own crystal, and are bonded to the other: 1 Cd of CdTe (from Te to Y) and 1 Te of CdTe (from Cd to Y)."]}, "run_times": ["structure search with the learned potential PET-MAD and D3 (196 atoms): 336 s on 16 vCPUs (AMD EPYC).", "r²SCAN+rVV10 potentials and edges of a bulk crystal in our DFT code (2 atoms): 4 s on 16 vCPUs (AMD EPYC).", "HSE06 band edges of a bulk crystal in our DFT code (2 atoms): 9 s on 16 vCPUs (AMD EPYC).", "r²SCAN+rVV10 relaxation of a slab in our DFT code, 5 runs (96 to 196 atoms): 98 to 2,316 s each on 16 vCPUs (AMD EPYC, Intel Xeon).", "r²SCAN+rVV10 single point of a slab in our DFT code, 2 runs (196 atoms): 386 to 647 s each on 60 vCPUs (AMD EPYC, Intel Xeon).", "r²SCAN+rVV10 single point of a slab in our DFT code, 3 runs (96 to 100 atoms): 115 to 368 s each on 16 vCPUs (AMD EPYC, Intel Xeon)."]}